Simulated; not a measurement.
{"material": "P2₁/c LaVO₄(001) on P-3m1 GeSb₄Te₇(0001)", "family": "junctions of semiconductors and insulators", "design": {"substrate": "GeSb4Te7", "film": "LaVO4", "fit": 1}, "method": "Our DFT code. r²SCAN+rVV10 with PAW at 480 eV and a dipole correction, on two stoichiometric slabs that meet at one interface, in vacuum. A metal's slab is about 12 Å thick, and another's about 18 to 22 Å, or less in the densest crystals. The learned potential PET-MAD, with D3, thins the strained film, relaxes each slab's far face, and searches the placings of a few stored endings. It moves a magnetic metal, and some other magnets, only as a whole, and those thin as a usual metal does. For up to three pairs of endings, DFT then relaxes up to 6 Å on each side of the interface, with the rest of the film rigid, and the same atoms of each slab alone. The values are those of the pair with the highest work of separation less the cost of its two cuts, which is the potential's less what the bare slabs gain in DFT. Band edges are the unstrained bulk crystals' in HSE06, plus spin–orbit shifts from r²SCAN in VASP where an element is as heavy as Cu (in a magnet, only with Se, Br, Te or I). They are lined up by the atoms' potentials in each slab's middle, and followed to the interface along any field there. Where a metal's carriers enter r²SCAN's own bands, they are read just behind the relaxed atoms. The crystals were relaxed once beforehand in VASP's r²SCAN+rVV10, and PET-MAD ranked their faces.", "check_against_measurements": {"summary": "The valence offsets were compared with published measurements on 103 pairs, whatever face was measured, and the conduction offsets on 40, many of them derived from measured gaps. They were 0.91 and 0.93 eV off (root mean square). Half of the valence offsets were within 0.38 eV, but 19 missed by over 1 eV, and the worst by 3.9 eV. Sorted afterwards, those with a face that is said to be made neutral by a partly filled plane, or with a warning of a field, did no better than predicting no change, and those with a gap of over 6 eV were about 1.2 eV off. The work and the dipole are unchecked. About a fifth of the library was added after this comparison: most of its magnets, ordered alloys and semimetals, every crystal of over 24 atoms, and those with Pr, Nd or a noble gas.", "properties": {"valence offset": {"bar": "missed, with a mean error in a change of 0.92 eV, against a bar of 0.35 and 1.76 for predicting no change", "least_change_taken_as_resolved": "0.95 eV"}, "conduction offset": {"bar": "missed, with a mean error in a change of 0.70 eV, against a bar of 0.35 and 1.42 for predicting no change", "least_change_taken_as_resolved": "0.95 eV"}}}, "no_result": "The band edges of bulk GeSb₄Te₇ couldn't be calculated, so no DFT was run on the interface. The electrons did not reach self-consistency.", "run_times": ["r²SCAN+rVV10 potentials and edges of a bulk crystal in our DFT code, 2 runs (12 to 24 atoms): 17 to 20 s each on 16 vCPUs (AMD EPYC).", "HSE06 band edges of a bulk crystal in our DFT code (12 atoms): 36 s on 16 vCPUs (AMD EPYC).", "HSE06 band edges of a bulk crystal in our DFT code (24 atoms): 9 s on 60 vCPUs (AMD EPYC).", "structure search with the learned potential PET-MAD and D3 (216 atoms): 518 s on 16 vCPUs (AMD EPYC)."]}